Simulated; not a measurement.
{"material": "Fm-3m CoSi₂(111) on R-3c Ga₂O₃(0001)", "family": "metals on semiconductors and insulators", "design": {"substrate": "Ga2O3 R-3c", "film": "CoSi2", "fit": 1}, "method": "One abrupt interface between two stoichiometric slabs in vacuum, at 0 K, with the film strained to the substrate. Indices are on the axes of each space group's standard setting. Each crystal was relaxed beforehand in r²SCAN+rVV10 in VASP. The learned potential PET-MAD ranked its faces and endings, and with D3 chose the arrangement, and but for magnetic metals and some other magnets set the film's thinning and inner displacements and each slab's far face, which DFT holds as they are. r²SCAN+rVV10 in our DFT code (PAW, 480 eV, dipole correction) relaxed up to 6 Å on each side of the interface, and the same atoms of each slab alone, for up to three pairs of endings. The values are those of the pair with the highest work of separation less the cost of its two cuts, which is the potential's less what the bare slabs gain in DFT. Band edges are those of the unstrained bulk crystals in HSE06, plus any spin–orbit shift from r²SCAN in VASP, lined up by the atoms' potentials in each slab's middle, and followed to the interface along any field there.", "check_against_measurements": {"summary": "The barriers were compared with published measurements on 249 pairs, whatever face was measured and with a pair's two barriers related by its measured gap, and were 0.45 eV off for electrons and 0.53 for holes (root mean square), with the largest misses on wide gaps. Their differences between two substrates under one metal beat predicting none, though for electrons only narrowly without the gaps of over 5 eV, but those between two metals on one substrate didn't: they were 0.44 eV off against 0.38, though 70% of those measured at 0.2 eV or more had the right sign. The works were compared with those of 62 pairs, mostly from liquid drops on ceramics or glass and then raised by 28% (the median by which the solid metals' calculated surface energies exceed their liquids' measured surface tensions), and were 0.76 J/m² too high on average, most of all on nitrides, SiC and diamond, and their differences were worse than predicting none (1.04 against 0.54 J/m²). The dipole is unchecked. Where two metals' barriers were calculated to differ by 0.65 eV or more, the measured difference was typically a third of that, so a ranking of metals is the calculation's, and may not hold in real contacts. The 25 electron barriers that were calculated at 0.6 eV or less, with 1.5 eV or more for holes, were 0.5 eV too low on average. About a fifth of the library was added after this comparison: most of its magnets, ordered alloys and semimetals, every crystal of over 24 atoms, and those with Pr, Nd or a noble gas. Eleven electron barriers with those metals, seven of them Cr's, were then 0.77 eV off, or 0.43 without Cr on BN, which was 2.2 eV too low. Three more were stopped unfinished.", "properties": {"electron barrier": {"bar": "missed, with an error in a change of substrate of 0.63 eV, against a bar of 0.40 and 1.31 for predicting no change", "least_change_taken_as_resolved": "0.65 eV"}, "hole barrier": {"bar": "missed, with an error in a change of substrate of 0.80 eV, against a bar of 0.40 and 1.71 for predicting no change", "least_change_taken_as_resolved": "0.8 eV"}}, "failed": {"a barrier's change between two metals on one substrate": "an error of 0.44 eV, against a bar of 0.40 and 0.38 for predicting no change", "work of separation": "an error in a change of 1.04 J/m², against a bar of 0.45 and 0.54 for predicting no change"}}, "known_limit": "Against measurements of liquid metals on crystals with a gap, this method's works of separation did worse than predicting no change. They are those of ideal, clean faces, and can be many times the measured ones, above all on diamond, SiC and nitrides. Our DFT code often warns that a k-mesh, which is shifted off Γ, lacks the crystal's symmetry. For 107 bulk crystals with that warning, the HSE06 gaps were within 0.1 eV of VASP's. Its effect on the slabs is untested.", "warnings": ["Nothing tests how far the two crystals would react in time, or whether this interface could be grown. Other faces, endings or oxygen contents can give very different values."], "substrate": {"formula": "Ga2O3", "space_group": "R-3c", "lattice_lengths_A": [4.985, 4.985, 13.421], "face": "(0001)", "cells_in_the_ending": 1, "outer_planes_before_relaxing": "Ga, O₃ at 0.8 Å, Ga at 1.6 Å, Ga at 2.2 Å", "on_the_relaxed_bare_face": "each element's outermost atom lies at a depth of 0.0 Å for Ga and 0.1 Å for O", "hse06_gap_eV": 4.63, "r2scan_rvv10_gap_without_spin_orbit_coupling_eV": 3.53, "spin_orbit_coupling_included": true, "bare_ionisation_energy_eV": 7.95, "bare_electron_affinity_eV": 3.31}, "film": {"formula": "CoSi2", "space_group": "Fm-3m", "lattice_lengths_A": [5.308, 5.308, 5.308], "face": "(111)", "cells_in_the_ending": 1, "outer_planes_before_relaxing": "Si, Co at 0.8 Å, Si at 1.5 Å", "on_the_relaxed_bare_face": "each element's outermost atom lies at a depth of 0.0 Å for Si and 0.6 Å for Co", "note": "The lattice lengths are the unstrained crystal's, and the bare levels the strained film's.", "bare_work_function_eV": 5.21}, "fit": "7 cells of CoSi₂(111) on 4 of Ga₂O₃(0001), with [3-1-2] along [1-210], in 86.1 Å² and 244 atoms; the film is strained by +0.4% and +0.4% in the plane and −0.2% along its normal", "values": {"electron_barrier_eV": 0.59, "hole_barrier_eV": 4.04, "work_of_separation_J_per_m2": 1.32, "shortest_distance_across_A": 1.76, "interface_dipole_eV": 1.31}, "standard_errors": {}, "definitions": {"electron_barrier_eV": "The substrate's conduction edge less the Fermi level.", "hole_barrier_eV": "The Fermi level less the substrate's valence edge.", "work_of_separation_J_per_m2": "The energy to part the interface into two relaxed slabs, with the film still strained.", "shortest_distance_across_A": "The shortest distance between an atom of the substrate and one of the film.", "interface_dipole_eV": "How far joining raises the film's levels against the substrate's, from where a common vacuum level puts them."}, "search": ["the learned potential PET-MAD, with D3's dispersion, relaxed 32 placings, and has a work of separation of 1.37 J/m² for this one", "Ga₂O₃ ends, before relaxing and in one cell of its face, in Ga, O₃ at 0.8 Å, Ga at 1.6 Å, Ga at 2.2 Å", "CoSi₂ ends, before relaxing and in one cell of its face, in Si, Co at 0.8 Å, Si at 1.5 Å"], "other_endings": [], "bonding": "shortest distance across 1.76 Å (Si–O, the film's atom first); contacts within 1.17 times their covalent radii and 0.7 Å of both atoms' shortest: Si–O 3.5 per nm² at 1.76 Å, Si–Ga 3.5 per nm² at 2.46 Å, Co–Ga 3.5 per nm² at 2.50–2.51 Å", "structure": {"cell_A": [[9.971, 0.0, 0.0], [-4.985, 8.635, 0.0], [0.0, 0.0, 43.2]], "symbols": "Ga O O O Ga Ga O O O Ga Ga O O O Ga Ga O O O Ga Ga O O O Ga Ga O O O Ga Ga O O O Ga Ga O O O Ga Ga O O O Ga Ga O O O Ga Ga O O O Ga Ga O O O Ga Ga O O O Ga Ga O O O Ga Ga O O O Ga Ga O O O Ga Ga O O O Ga Ga O O O Ga Ga O O O Ga Ga O O O Ga Ga O O O Ga Ga O O O Ga Ga O O O Ga Ga O O O Ga Ga O O O Ga Ga O O O Ga Ga O O O Ga Ga O O O Ga Ga O O O Ga Ga O O O Ga Ga O O O Ga Ga O O O Ga Si Co Si Si Co Si Si Co Si Si Co Si Si Co Si Si Co Si Si Co Si Si Co Si Si Co Si Si Co Si Si Co Si Si Co Si Si Co Si Si Co Si Si Co Si Si Co Si Si Co Si Si Co Si Si Co Si Si Co Si Si Co Si Si Co Si Si Co Si Si Co Si Si Co Si Si Co Si Si Co Si Si Co Si", "substrate_atoms": 160, "positions_from_the_learned_potential_A": [[-0.0, 2.88, 7.27], [1.77, 2.94, 7.4], [-0.94, 4.38, 7.4], [4.15, 1.32, 7.4], [2.49, 1.44, 8.29], [2.49, 4.32, 8.64], [3.26, 2.78, 9.64], [0.95, 1.43, 9.64], [3.27, 0.11, 9.64], [-0.0, 2.88, 10.5], [2.49, 1.44, 11.06], [-0.76, 1.57, 11.89], [1.51, 2.88, 11.89], [-0.76, 4.19, 11.89], [2.49, 4.32, 12.72], [-0.0, 2.88, 13.3], [0.76, 1.31, 14.13], [0.98, 4.32, 14.13], [3.25, 3.01, 14.13], [2.49, 1.44, 14.95], [2.49, 4.32, 15.54], [1.74, 0.13, 16.36], [4.01, 1.44, 16.36], [1.74, 2.75, 16.36], [-0.0, 2.88, 17.19], [2.49, 1.44, 17.78], [0.74, 4.18, 18.6], [-1.47, 2.84, 18.59], [0.8, 1.52, 18.64], [2.49, 4.32, 19.42], [0.0, 2.91, 20.05], [1.74, 3.01, 20.8], [-1.01, 4.4, 20.86], [4.18, 1.24, 20.86], [2.46, 1.58, 21.82], [2.49, 4.32, 22.28], [3.26, 2.78, 23.03], [0.9, 1.51, 23.02], [-1.43, 8.58, 23.65], [-0.1, 2.92, 23.7], [-2.49, 7.2, 7.27], [-0.73, 7.26, 7.4], [1.55, 0.06, 7.4], [1.66, 5.63, 7.4], [-0.0, 5.76, 8.29], [4.98, 0.0, 8.64], [0.77, 7.09, 9.64], [-1.54, 5.75, 9.64], [0.78, 4.42, 9.64], [-2.49, 7.2, 10.5], [-0.0, 5.76, 11.06], [-3.25, 5.89, 11.89], [-0.98, 7.2, 11.89], [-3.25, 8.51, 11.89], [-0.0, 8.64, 12.72], [-2.49, 7.2, 13.3], [-1.74, 5.63, 14.13], [-1.51, 8.64, 14.13], [0.76, 7.33, 14.13], [-0.0, 5.76, 14.95], [-0.0, 8.64, 15.54], [-0.76, 4.45, 16.36], [1.51, 5.76, 16.36], [-0.76, 7.07, 16.36], [-2.49, 7.2, 17.19], [-0.0, 5.76, 17.78], [-1.72, 8.48, 18.68], [-3.99, 7.22, 18.68], [-1.76, 5.88, 18.68], [5.04, 0.08, 19.36], [-2.49, 7.2, 20.0], [-1.01, 7.18, 21.32], [-3.22, 8.49, 21.32], [1.74, 5.62, 20.8], [0.14, 5.72, 21.82], [0.08, 8.6, 22.24], [0.86, 7.1, 23.02], [-1.82, 5.58, 23.65], [0.78, 4.42, 23.03], [-2.49, 7.19, 22.81], [4.99, 2.88, 7.27], [6.75, 2.94, 7.4], [4.05, 4.38, 7.4], [9.14, 1.32, 7.4], [7.48, 1.44, 8.29], [7.48, 4.32, 8.64], [8.24, 2.78, 9.64], [5.94, 1.43, 9.64], [8.25, 0.11, 9.64], [4.98, 2.88, 10.5], [7.48, 1.44, 11.06], [4.23, 1.57, 11.89], [6.5, 2.88, 11.89], [4.23, 4.19, 11.89], [7.48, 4.32, 12.72], [4.99, 2.88, 13.3], [5.74, 1.31, 14.13], [5.97, 4.32, 14.13], [8.23, 3.01, 14.13], [7.48, 1.44, 14.95], [7.48, 4.32, 15.54], [6.72, 0.13, 16.36], [8.99, 1.44, 16.36], [6.72, 2.75, 16.36], [4.99, 2.88, 17.19], [7.48, 1.44, 17.78], [5.77, 4.25, 18.64], [3.49, 2.87, 18.6], [5.75, 1.62, 18.59], [7.52, 4.23, 19.36], [4.96, 2.87, 20.05], [6.73, 3.04, 20.75], [4.0, 4.32, 20.8], [-0.73, 1.29, 20.75], [7.48, 1.44, 21.73], [7.41, 4.27, 22.23], [8.23, 2.78, 22.9], [5.95, 1.42, 22.91], [8.26, 0.12, 22.91], [5.0, 2.77, 23.7], [2.49, 7.2, 7.27], [4.26, 7.26, 7.4], [6.54, 0.06, 7.4], [6.65, 5.63, 7.4], [4.98, 5.76, 8.29], [9.97, 0.0, 8.64], [5.75, 7.09, 9.64], [3.44, 5.75, 9.64], [5.76, 4.42, 9.64], [2.49, 7.2, 10.5], [4.99, 5.76, 11.06], [1.74, 5.89, 11.89], [4.01, 7.2, 11.89], [1.74, 8.51, 11.89], [4.99, 8.64, 12.72], [2.49, 7.2, 13.3], [3.25, 5.63, 14.13], [3.47, 8.64, 14.13], [5.74, 7.33, 14.13], [4.99, 5.76, 14.95], [4.99, 8.64, 15.54], [4.23, 4.45, 16.36], [6.5, 5.76, 16.36], [4.23, 7.07, 16.36], [2.49, 7.2, 17.19], [4.99, 5.76, 17.78], [3.2, 8.49, 18.59], [0.92, 7.18, 18.64], [3.25, 5.9, 18.61], [9.88, 0.01, 19.36], [2.52, 7.18, 20.05], [4.32, 7.31, 20.86], [1.48, 8.62, 20.75], [-3.25, 5.92, 21.32], [4.88, 5.65, 21.82], [-0.01, 0.08, 22.23], [-4.22, 7.42, 23.65], [3.44, 5.75, 23.03], [5.72, 4.34, 23.02], [2.58, 7.26, 23.7], [3.91, 5.95, 35.93], [3.2, 8.01, 35.32], [1.77, 6.37, 34.56], [3.2, 8.01, 33.02], [1.77, 6.36, 32.26], [3.91, 5.96, 31.5], [1.76, 6.38, 29.97], [3.91, 5.99, 29.23], [3.2, 8.02, 28.41], [3.96, 6.03, 26.95], [3.21, 8.0, 26.03], [1.75, 6.32, 25.82], [0.35, 4.72, 35.93], [-0.36, 6.78, 35.32], [-1.79, 5.13, 34.56], [-0.36, 6.78, 33.02], [-1.79, 5.13, 32.26], [0.35, 4.72, 31.5], [-1.8, 5.13, 29.97], [0.32, 4.71, 29.23], [-0.37, 6.78, 28.51], [0.27, 4.73, 26.95], [-0.36, 6.8, 26.28], [-1.78, 5.22, 25.33], [3.2, 2.25, 35.93], [2.49, 4.31, 35.32], [1.06, 2.67, 34.56], [2.49, 4.31, 33.02], [1.06, 2.66, 32.26], [3.2, 2.25, 31.5], [1.06, 2.65, 29.97], [3.22, 2.24, 29.23], [2.49, 4.31, 28.59], [3.24, 2.18, 26.96], [2.49, 4.31, 26.39], [1.11, 2.67, 25.82], [6.76, 3.49, 35.93], [6.05, 5.54, 35.32], [4.62, 3.9, 34.56], [6.05, 5.54, 33.02], [4.62, 3.9, 32.26], [6.76, 3.49, 31.5], [4.64, 3.91, 29.97], [6.76, 3.48, 29.18], [6.05, 5.55, 28.5], [6.81, 3.47, 26.89], [6.06, 5.53, 26.28], [4.59, 3.95, 25.82], [-0.36, 1.02, 35.93], [-1.07, 3.08, 35.32], [7.47, 1.43, 34.56], [-1.07, 3.08, 33.02], [7.47, 1.43, 32.26], [-0.36, 1.02, 31.5], [7.47, 1.43, 29.96], [-0.38, 1.02, 29.18], [-1.08, 3.07, 28.41], [-0.4, 0.99, 26.89], [-1.07, 3.09, 26.03], [7.47, 1.43, 25.5], [-2.5, 7.19, 35.93], [1.78, 0.61, 35.32], [5.34, 7.6, 34.56], [1.77, 0.61, 33.02], [5.33, 7.6, 32.26], [-2.5, 7.19, 31.5], [5.34, 7.62, 29.97], [-2.5, 7.19, 29.19], [1.78, 0.6, 28.51], [-2.5, 7.19, 26.86], [1.75, 0.61, 26.29], [5.41, 7.56, 25.33], [1.06, 8.42, 35.93], [5.34, 1.84, 35.32], [3.91, 0.2, 34.56], [5.34, 1.84, 33.02], [3.91, 0.2, 32.26], [1.06, 8.42, 31.5], [3.92, 0.19, 29.97], [1.07, 8.43, 29.18], [5.35, 1.84, 28.41], [1.06, 8.47, 26.89], [5.32, 1.84, 26.04], [3.84, 0.17, 25.33]], "relaxed_positions_A": [[-0.0, 2.88, 7.27], [1.77, 2.94, 7.4], [-0.94, 4.38, 7.4], [4.15, 1.32, 7.4], [2.49, 1.44, 8.29], [2.49, 4.32, 8.64], [3.26, 2.78, 9.64], [0.95, 1.43, 9.64], [3.27, 0.11, 9.64], [-0.0, 2.88, 10.5], [2.49, 1.44, 11.06], [-0.76, 1.57, 11.89], [1.51, 2.88, 11.89], [-0.76, 4.19, 11.89], [2.49, 4.32, 12.72], [0.0, 2.88, 13.3], [0.76, 1.31, 14.13], [0.98, 4.32, 14.13], [3.25, 3.01, 14.13], [2.49, 1.44, 14.95], [2.49, 4.32, 15.54], [1.74, 0.13, 16.36], [4.01, 1.44, 16.36], [1.74, 2.75, 16.36], [0.0, 2.88, 17.19], [2.49, 1.44, 17.78], [0.75, 4.18, 18.58], [-1.48, 2.85, 18.56], [0.79, 1.52, 18.6], [2.49, 4.32, 19.42], [0.0, 2.92, 20.06], [1.75, 3.01, 20.76], [-1.01, 4.4, 20.81], [4.17, 1.24, 20.81], [2.45, 1.58, 21.82], [2.49, 4.32, 22.3], [3.29, 2.78, 22.99], [0.88, 1.53, 22.96], [-1.44, 8.59, 23.58], [-0.12, 2.91, 23.72], [-2.49, 7.2, 7.27], [-0.73, 7.26, 7.4], [1.55, 0.06, 7.4], [1.66, 5.63, 7.4], [-0.0, 5.76, 8.29], [4.98, 0.0, 8.64], [0.77, 7.09, 9.64], [-1.54, 5.75, 9.64], [0.78, 4.42, 9.64], [-2.49, 7.2, 10.5], [-0.0, 5.76, 11.06], [-3.25, 5.89, 11.89], [-0.98, 7.2, 11.89], [-3.25, 8.51, 11.89], [0.0, 8.64, 12.72], [-2.49, 7.2, 13.3], [-1.74, 5.63, 14.13], [-1.51, 8.64, 14.13], [0.76, 7.33, 14.13], [0.0, 5.76, 14.95], [0.0, 8.64, 15.54], [-0.76, 4.45, 16.36], [1.51, 5.76, 16.36], [-0.76, 7.07, 16.36], [-2.49, 7.2, 17.19], [0.0, 5.76, 17.78], [-1.72, 8.48, 18.64], [-3.99, 7.22, 18.64], [-1.77, 5.88, 18.64], [5.04, 0.08, 19.36], [-2.49, 7.2, 19.99], [-1.0, 7.18, 21.27], [-3.23, 8.5, 21.26], [1.73, 5.62, 20.76], [0.14, 5.72, 21.82], [0.07, 8.6, 22.22], [0.88, 7.11, 22.97], [-1.81, 5.59, 23.59], [0.76, 4.39, 22.99], [-2.49, 7.2, 22.8], [4.99, 2.88, 7.27], [6.75, 2.94, 7.4], [4.05, 4.38, 7.4], [9.14, 1.32, 7.4], [7.48, 1.44, 8.29], [7.48, 4.32, 8.64], [8.24, 2.78, 9.64], [5.94, 1.43, 9.64], [8.25, 0.11, 9.64], [4.98, 2.88, 10.5], [7.48, 1.44, 11.06], [4.23, 1.57, 11.89], [6.5, 2.88, 11.89], [4.23, 4.19, 11.89], [7.48, 4.32, 12.72], [4.99, 2.88, 13.3], [5.74, 1.31, 14.13], [5.97, 4.32, 14.13], [8.23, 3.01, 14.13], [7.48, 1.44, 14.95], [7.48, 4.32, 15.54], [6.72, 0.13, 16.36], [8.99, 1.44, 16.36], [6.72, 2.75, 16.36], [4.99, 2.88, 17.19], [7.48, 1.44, 17.78], [5.77, 4.24, 18.6], [3.49, 2.88, 18.58], [5.75, 1.61, 18.56], [7.52, 4.23, 19.36], [4.95, 2.86, 20.06], [6.73, 3.04, 20.71], [4.0, 4.33, 20.76], [-0.74, 1.29, 20.7], [7.48, 1.44, 21.72], [7.41, 4.27, 22.22], [8.24, 2.78, 22.85], [5.94, 1.43, 22.85], [8.26, 0.11, 22.85], [5.02, 2.76, 23.72], [2.49, 7.2, 7.27], [4.26, 7.26, 7.4], [6.54, 0.06, 7.4], [6.65, 5.63, 7.4], [4.98, 5.76, 8.29], [9.97, 0.0, 8.64], [5.75, 7.09, 9.64], [3.44, 5.75, 9.64], [5.76, 4.42, 9.64], [2.49, 7.2, 10.5], [4.99, 5.76, 11.06], [1.74, 5.89, 11.89], [4.01, 7.2, 11.89], [1.74, 8.51, 11.89], [4.99, 8.64, 12.72], [2.49, 7.2, 13.3], [3.25, 5.63, 14.13], [3.47, 8.64, 14.13], [5.74, 7.33, 14.13], [4.99, 5.76, 14.95], [4.99, 8.64, 15.54], [4.23, 4.45, 16.36], [6.5, 5.76, 16.36], [4.23, 7.07, 16.36], [2.49, 7.2, 17.19], [4.99, 5.76, 17.78], [3.21, 8.49, 18.56], [0.92, 7.19, 18.6], [3.24, 5.9, 18.58], [9.88, 0.01, 19.35], [2.52, 7.18, 20.06], [4.32, 7.31, 20.81], [1.48, 8.63, 20.71], [-3.25, 5.91, 21.27], [4.88, 5.65, 21.82], [-0.01, 0.08, 22.22], [-4.23, 7.41, 23.58], [3.42, 5.78, 22.99], [5.72, 4.32, 22.96], [2.58, 7.29, 23.72], [3.92, 5.95, 35.95], [3.21, 8.01, 35.34], [1.78, 6.37, 34.57], [3.21, 8.01, 33.04], [1.78, 6.36, 32.27], [3.92, 5.96, 31.51], [1.76, 6.38, 29.97], [3.91, 5.97, 29.23], [3.19, 8.02, 28.42], [3.95, 6.03, 26.95], [3.21, 8.0, 26.04], [1.75, 6.32, 25.82], [0.36, 4.72, 35.95], [-0.35, 6.78, 35.34], [-1.78, 5.13, 34.57], [-0.35, 6.78, 33.04], [-1.78, 5.13, 32.27], [0.36, 4.72, 31.51], [-1.8, 5.12, 29.98], [0.32, 4.71, 29.24], [-0.38, 6.77, 28.52], [0.27, 4.73, 26.96], [-0.36, 6.8, 26.28], [-1.78, 5.24, 25.31], [3.21, 2.25, 35.95], [2.5, 4.31, 35.34], [1.07, 2.67, 34.57], [2.5, 4.31, 33.04], [1.07, 2.66, 32.27], [3.21, 2.25, 31.51], [1.05, 2.64, 29.98], [3.22, 2.23, 29.23], [2.48, 4.3, 28.62], [3.24, 2.19, 26.95], [2.49, 4.31, 26.41], [1.12, 2.67, 25.82], [6.77, 3.49, 35.95], [6.06, 5.54, 35.34], [4.63, 3.9, 34.57], [6.06, 5.54, 33.04], [4.63, 3.9, 32.27], [6.77, 3.49, 31.51], [4.64, 3.89, 29.97], [6.77, 3.47, 29.2], [6.05, 5.54, 28.52], [6.81, 3.49, 26.9], [6.06, 5.54, 26.28], [4.59, 3.96, 25.82], [-0.35, 1.02, 35.95], [-1.06, 3.08, 35.34], [7.48, 1.43, 34.57], [-1.06, 3.08, 33.04], [7.48, 1.43, 32.27], [-0.35, 1.02, 31.51], [7.47, 1.43, 29.97], [-0.38, 1.02, 29.2], [-1.09, 3.07, 28.42], [-0.39, 0.98, 26.9], [-1.07, 3.1, 26.04], [7.48, 1.44, 25.51], [-2.49, 7.19, 35.95], [1.79, 0.61, 35.34], [5.35, 7.6, 34.57], [1.78, 0.61, 33.04], [5.35, 7.6, 32.27], [-2.49, 7.19, 31.51], [5.34, 7.61, 29.98], [-2.5, 7.18, 29.2], [1.76, 0.59, 28.52], [-2.49, 7.2, 26.85], [1.76, 0.61, 26.28], [5.42, 7.56, 25.3], [1.07, 8.42, 35.95], [5.35, 1.84, 35.34], [3.92, 0.2, 34.57], [5.35, 1.84, 33.04], [3.92, 0.2, 32.27], [1.07, 8.42, 31.51], [3.93, 0.18, 29.98], [1.07, 8.43, 29.19], [5.34, 1.83, 28.42], [1.04, 8.48, 26.89], [5.32, 1.85, 26.04], [3.82, 0.17, 25.3]], "largest_force_eV_per_A": 0.022}, "run_times": ["structure search with the learned potential PET-MAD and D3 (244 atoms): 549 s on 16 vCPUs (Intel Xeon).", "r²SCAN+rVV10 potentials and edges of a bulk crystal in our DFT code (10 atoms): 5 s on 16 vCPUs (AMD EPYC).", "HSE06 band edges of a bulk crystal in our DFT code (10 atoms): 7 s on 16 vCPUs (AMD EPYC).", "r²SCAN+rVV10 relaxation of a slab in our DFT code, 3 runs (84 to 244 atoms): 44 to 697 s each on 16 vCPUs (Intel Xeon).", "r²SCAN+rVV10 single point of a slab in our DFT code (244 atoms): 309 s on 60 vCPUs (Intel Xeon).", "r²SCAN+rVV10 single point of a slab in our DFT code, 2 runs (84 to 160 atoms): 262 to 297 s each on 16 vCPUs (Intel Xeon)."]}